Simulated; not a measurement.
{"formula": "LaRh3Sn2", "space_group": "P6mm", "property": "plasma frequency and Fermi velocity", "method": {"name": "r²SCAN", "program": "The DFT code and BoltzTraP2 26.3.1", "known_error": "In our tests on 28 metals, its plasma frequencies missed the measured ones by 13% in the median and were mostly too high, most of all in the magnets Fe and FeSn, at 1.7 and 2.6 times the measured."}, "notes": ["BoltzTraP2 interpolated the bands from 896 irreducible k-points. The sums over the Fermi surface are at 300 K, without spin–orbit coupling. The plasma frequency is Drude's, unscreened. All electrons are taken to have one mean free path λ, which isn't calculated. Correlations that make electrons heavier are left out."], "caution": "The crystal's structure or ground state is in some doubt; see the notes after the results.", "values": {"plasma_frequency_eV": 4.46, "rms_fermi_velocity_1e5_m_per_s": 7.21, "resistivity_times_mean_free_path_1e-16_ohm_m2": 18.4, "lowest_plasma_frequency_eV": 3.24, "highest_plasma_frequency_eV": 6.21, "resistivity_times_mean_free_path_along_best_axis_1e-16_ohm_m2": 10.5, "resistivity_times_mean_free_path_along_worst_axis_1e-16_ohm_m2": 29.8}, "structure": {"cell": {"a": 5.789, "c": 4.201}, "sites": [["La", "1a", 0, 0, 0], ["Rh", "3c", 0.5, 0, 0.2147], ["Sn", "2b", "1/3", "2/3", 0.708]], "relaxed_in": "r²SCAN", "starting_structure": "a guess, made by putting other elements into another crystal's structure, and relaxing or resizing it with learned potentials"}, "ground_state": {"method": "r²SCAN", "program": "dft", "energy_above_hull_meV_per_atom": 0, "magnetic_order": "none"}, "notes_on_the_results": {"notes": ["The plasma frequency is 3.24 eV in the ab plane and 6.21 along c, with a root mean square of 4.46. On their own k-mesh, these sums have 0.30 states per eV and atom at the Fermi level.", "The resistivity times λ is 29.8 × 10⁻¹⁶ Ω m² in the ab plane and 10.5 along c, with a harmonic mean of 18.4.", "The remaining notes are on the crystal's structure and ground state.", "The crystal's relaxation moved far from the starting structure."]}, "run_times": {"this_property": ["r²SCAN single point with band energies, 2 runs (6 atoms, 490 k-points): 15 s (bands at 60 k-points) and 22 s (bands at 171 k-points) on 4 vCPUs (AMD EPYC).", "r²SCAN single point with band energies, 5 runs (6 atoms, 490 k-points): from 11 s (bands at 360 k-points) to 17 s (bands at 896 k-points) on 16 vCPUs (AMD EPYC), summing to 71 s.", "BoltzTraP2, band interpolation and Boltzmann transport, 4 runs (6 atoms): from 7 s (4 bands, 60 irreducible k-points) to 12 s (5 bands, 896 irreducible k-points) on 4 vCPUs (Intel Xeon), summing to 37 s.", "Together these used 24 vCPU-minutes."]}}